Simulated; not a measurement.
{"property": "local vibrational modes of a defect", "host": "hexagonal La₂O₃", "formula": "La2O3", "defect": "Al on a site of La paired with Hf on a site of La", "symbol": "Al_La–Hf_La", "charge": "+1", "space_group_of_the_host": "P-3m1", "series": ["Local modes of Al on a site of La paired with another defect, in hexagonal La₂O₃", "Local modes of Al_La–Hf_La in hexagonal La₂O₃, by charge", "Local modes of Al_La–Hf_La(+1) across hosts"], "method": "Every value is calculated by DFT, and not measured, in the plane-wave PAW program VASP 6.6.1, and is in the meta-GGA r²SCAN unless it's under another method's name. The cell has 70 sites, on the lattice of r²SCAN in our DFT code, with one mean-value k-point, a cutoff of 500 eV and the PAW files Al, Hf_sv_GW, La_GW and O_GW_new. Its charge has a uniform background, and its forces no correction for that. Each run began with a rough one in PBEsol, from neutral atoms, whose mismatch in charge can set off a BRMIX warning there. The form and spin that it starts from were the lowest at this charge in HSE06, in a search of many sites, shapes and spins in our DFT code, on an earlier build, in which this charge is stable for some Fermi levels. That leaves out states whose carrier spreads into the host's bands. Such a search misses a lower form in about 4% of cases. r²SCAN relaxed that start, and moved the light atom (Al#1) by ±0.02 Å along three axes. The other force constants began as the perfect supercell's in r²SCAN, with guessed springs for new bonds. Those that a local mode needs were then calculated, by further moves along it, until at least 95% of it lay along calculated moves. That analysis is by our own code. To compare methods, the screened hybrid HSE06 and the GGAs PBEsol and RPBE were each set to relax the defect in that cell, and to move it there along the highest of those modes, up to three (only the highest of a degenerate set), allowing for a small change in their shape. All keep that one lattice. Each method's own would change its values. There is no dispersion term, spin–orbit coupling, temperature or zero-point expansion of the lattice.", "lab_check": "For modes of heavier atoms, r²SCAN passed a check against 45 measured lines in semiconductors, with none in an oxide. It found no mode for one. Its harmonic values of the rest were 2.0% off on average and 9% at worst, and its changes between defects in one host were 8% off, with the right sign in 269 of the 270 that were over 3%. HSE06 was about 2% off, and PBEsol and RPBE 3 to 4% too low. Over both H and heavier atoms, 45 isotope shifts were 4.6% off. Most of the measured lines were read in abstracts, reviews and tables, and no mode in a gap of the host's bands was among them.", "known_error": "In 95 defects in oxides, nitrides and other crystals with wide gaps, a cell of about twice this size changed local modes by 0.5% on average and 2.6% at most, but for one that relaxed otherwise. A 2×2×2 k-mesh changed those of about 120 defects by 0.2% on average and 3% at most. Harder PAW files at 950 eV changed 115 defects' modes by 0.5% on average and 7% at most. Moving every atom changed three defects' by at most 0.2%. A mode near a band's edge can count as local in one cell and not in another, and one can be missed if it's weakly localised, above all in a gap, or if it lies mostly on a displaced neighbour. Under 1,000 cm⁻¹ HSE06's values, which come from its forces, are now and then rough. ", "definitions": "A local mode here lies outside the perfect crystal's phonon bands (over 1% above their top, or in a gap and 2.5% clear of them), and has at least 30% of its kinetic energy on the light atoms and their neighbours. The defect's other atoms may have modes of their own, which are given apart, and only where they were calculated and lie over 2% above the bands. The point group is that of the atoms within about 3 Å of the defect, to 0.05 Å. Modes that it makes degenerate are given as one, at their mean, since the cell's shape and its k-points can split them, and can lower the point group too. Wavenumbers are harmonic unless they're called anharmonic, and are for each element's commonest isotope. Whether a mode shows in infrared absorption or Raman scattering isn't calculated. A light atom's force constants and own wavenumbers are with every other atom held, along its three principal axes, and aren't lines of a spectrum. Its quartiles are those of the wavenumbers among which its kinetic energy along that axis is shared once all atoms move. Inside the host's bands these are rough, since they rest mostly on the perfect crystal's force constants, and are no sharp lines. A small v is a vacancy.", "notes": ["HSE06 gave no result. Its relaxation stopped with forces of 0.06 eV/Å."], "structure_in_r²SCAN": {"shape": "One Al lies 0.66 Å from a 7-fold site of La, with 4 O at 1.78 to 1.81 Å. One Hf lies 0.31 Å from a 7-fold site of La, with 6 O at 2.10 to 2.16 Å. Those two atoms are 3.55 Å apart. Of the host's other atoms, these have drawn together: La–O from 3.68 to 2.83 Å.", "point_group": "C1, but within 0.15 Å of Cs", "atoms_Å": {"Al#1": "0.000 0.000 0.000", "O#2": "-1.376 0.839 0.752", "O#3": "-0.294 0.186 -1.774", "O#4": "0.054 -1.812 0.059", "O#5": "1.626 0.804 0.026", "Hf#6": "-1.901 1.180 -2.758", "O#7": "-3.467 0.256 -1.699", "O#8": "-1.831 2.997 -1.690"}, "largest_force_left_eV/Å": 0.003}, "electrons_in_r²SCAN": {"net_spin_μB": 0, "least_gap_within_one_spin_at_the_k_point_eV": 4.13, "energies_of_other_net_spins_above_it_unrelaxed_eV": {"2 μB": 4.21}}, "top_of_the_host's_phonon_bands_in_r²SCAN": "552 cm⁻¹, from the force constants of a perfect cell of 120 sites. Those lack the long-range field of the longest longitudinal optical waves, which may lie higher, or in a gap. Without that field a gap among the optical bands can also close, and a mode in it then isn't listed.", "local_modes": [{"r²SCAN_wavenumber_cm⁻¹": 702, "degeneracy": 1, "lies": "27% above the host's phonon bands", "motion": "It mainly stretches O#3–Al#1.", "shares_of_its_kinetic_energy": {"O#3": 0.66, "Al#1": 0.14, "O#5": 0.05, "O#4": 0.04, "O#7": 0.02, "O#8": 0.02}, "moves_for_a_longest_of_1": {"Al#1": "-0.04 0.01 0.35", "O#3": "-0.38 0.22 -0.90", "O#4": "0.01 -0.24 0.02", "O#5": "0.25 0.12 0.03", "O#7": "0.12 0.07 -0.12", "O#8": "0.00 -0.13 -0.12"}, "changes_of_bonds_with_those_moves": {"Al#1–O#2": -0.15, "Al#1–O#3": 1.3, "Al#1–O#4": 0.23, "Al#1–O#5": 0.3}, "isotopes_in_r²SCAN": [{"change": "¹⁸O in place of ¹⁶O at O#3", "wavenumber_cm⁻¹": 675, "shift_cm⁻¹": -26.7}], "by_method_cm⁻¹": {"r²SCAN": 702, "PBEsol": 677, "RPBE": 677}, "methods'_range_as_%_of_their_mean": 3.7}, {"r²SCAN_wavenumber_cm⁻¹": 695, "degeneracy": 1, "lies": "26% above the host's phonon bands", "motion": "It mainly stretches O#2–Al#1.", "shares_of_its_kinetic_energy": {"O#2": 0.54, "Al#1": 0.38, "O#3": 0.02}, "moves_for_a_longest_of_1": {"Al#1": "0.51 -0.31 -0.23", "O#2": "-0.77 0.46 0.44", "O#3": "-0.10 0.06 -0.17", "O#4": "-0.04 0.07 0.02", "O#5": "-0.07 0.01 0.03", "O#7": "-0.02 0.00 0.07", "O#8": "-0.01 0.01 0.07"}, "changes_of_bonds_with_those_moves": {"Al#1–O#2": 1.64, "Al#1–O#4": -0.39, "Al#1–O#5": -0.37}, "direction_of_Al#1's_move": "69° from the c axis", "isotopes_in_r²SCAN": [{"change": "¹⁸O in place of ¹⁶O at O#2", "wavenumber_cm⁻¹": 675, "shift_cm⁻¹": -20.1}], "by_method_cm⁻¹": {"r²SCAN": 695, "PBEsol": 663, "RPBE": 671}, "methods'_range_as_%_of_their_mean": 4.7}, {"r²SCAN_wavenumber_cm⁻¹": 636, "degeneracy": 1, "lies": "15% above the host's phonon bands", "shares_of_its_kinetic_energy": {"Al#1": 0.42, "O#5": 0.27, "O#4": 0.22}, "moves_for_a_longest_of_1": {"Al#1": "-0.51 -0.81 -0.02", "O#2": "0.07 0.11 0.00", "O#3": "0.05 0.03 0.04", "O#4": "0.02 0.91 -0.08", "O#5": "0.86 0.50 0.10", "O#8": "0.02 0.03 0.06"}, "changes_of_bonds_with_those_moves": {"Al#1–O#4": -1.7, "Al#1–O#5": 1.81}, "direction_of_Al#1's_move": "89° from the c axis", "by_method_cm⁻¹": {"r²SCAN": 636, "PBEsol": 608, "RPBE": 618}, "methods'_range_as_%_of_their_mean": 4.6}, {"r²SCAN_wavenumber_cm⁻¹": 620, "degeneracy": 1, "lies": "12% above the host's phonon bands", "shares_of_its_kinetic_energy": {"O#4": 0.29, "O#5": 0.24, "Al#1": 0.11, "O#7": 0.08, "O#8": 0.07, "O#2": 0.05}, "moves_for_a_longest_of_1": {"Al#1": "-0.34 0.26 -0.21", "O#2": "-0.33 0.17 0.23", "O#3": "0.17 -0.10 -0.06", "O#4": "0.06 -0.99 0.13", "O#5": "0.84 0.35 0.11", "O#7": "-0.39 -0.20 0.30", "O#8": "-0.03 0.41 0.28"}, "changes_of_bonds_with_those_moves": {"Al#1–O#2": 0.14, "Al#1–O#3": -0.27, "Al#1–O#4": 1.27, "Al#1–O#5": 1.1}}, {"r²SCAN_wavenumber_cm⁻¹": 570, "degeneracy": 1, "lies": "3% above the host's phonon bands, but so near them that the longest longitudinal optical waves, which the cell lacks, may reach it", "shares_of_its_kinetic_energy": {"O#7": 0.23, "O#8": 0.15, "Al#1": 0.14, "O#3": 0.1, "O#5": 0.06, "O#4": 0.06}, "moves_for_a_longest_of_1": {"Al#1": "0.13 -0.07 0.57", "O#2": "0.15 -0.14 -0.09", "O#3": "0.19 -0.12 -0.62", "O#4": "-0.02 0.47 -0.16", "O#5": "-0.42 -0.22 -0.16", "O#7": "-0.64 -0.39 0.66", "O#8": "0.04 0.58 0.54"}, "changes_of_bonds_with_those_moves": {"Al#1–O#2": -0.33, "Al#1–O#3": 1.15, "Al#1–O#4": -0.57, "Al#1–O#5": -0.57}}], "light_atoms_in_r²SCAN": [{"atom": "Al#1", "neighbours_Å": {"O#2": 1.778, "O#3": 1.808, "O#4": 1.814, "O#5": 1.814}, "principal_axes": [{"axis": "-0.72 0.43 0.54", "force_constant_eV/Å²": 27.5, "own_wavenumber_cm⁻¹": 526, "quartiles_cm⁻¹": [280, 490, 690]}, {"axis": "-0.49 -0.87 0.04", "force_constant_eV/Å²": 22.8, "own_wavenumber_cm⁻¹": 479, "quartiles_cm⁻¹": [270, 420, 640]}, {"axis": "-0.49 0.24 -0.84", "force_constant_eV/Å²": 19.5, "own_wavenumber_cm⁻¹": 443, "quartiles_cm⁻¹": [250, 430, 570]}]}], "bonds_by_method_Å": {"mean from Al#1 to O#2, O#3, O#4 and O#5": {"r²SCAN": 1.804, "PBEsol": 1.817, "RPBE": 1.817}}, "host_crystal": {"primitive_cell_Å": ["3.9352 0.0000 0.0000", "-1.9676 3.4080 0.0000", "0.0000 0.0000 6.1270"], "supercell_matrices": {"70 sites": [[2, -1, 0], [-1, -3, -1], [1, 3, -1]]}}, "run_times": ["r²SCAN relaxation, force constants and local modes, in VASP, in the small cell (70 atoms): 17,082 s on 16 vCPUs (Intel Xeon).", "another method's or cell's relaxation and displacements, in VASP, with no result: 11,063 s on 32 vCPUs (AMD EPYC).", "PBEsol relaxation and displacements, in VASP, in the small cell (70 atoms): 3,501 s on 16 vCPUs (Intel Xeon).", "RPBE relaxation and displacements, in VASP, in the small cell (70 atoms): 3,902 s on 16 vCPUs (Intel Xeon).", "r²SCAN single point at another spin, in VASP, in the small cell (70 atoms): 612 s on 16 vCPUs (AMD EPYC)."]}